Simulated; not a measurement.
{"formula": "Y5Pt2As", "space_group": "I4/mcm", "property": "plasma frequency and Fermi velocity", "method": {"name": "r²SCAN", "program": "The DFT code and BoltzTraP2 26.3.1", "known_error": "In our tests on 28 metals, its plasma frequencies missed the measured ones by 13% in the median and were mostly too high, most of all in the magnets Fe and FeSn, at 1.7 and 2.6 times the measured."}, "notes": ["BoltzTraP2 interpolated the bands from 2555 irreducible k-points. The sums over the Fermi surface are at 300 K, without spin–orbit coupling. The plasma frequency is Drude's, unscreened. All electrons are taken to have one mean free path λ, which isn't calculated. Correlations that make electrons heavier are left out."], "values": {"plasma_frequency_eV": 2.03, "rms_fermi_velocity_1e5_m_per_s": 2.37, "resistivity_times_mean_free_path_1e-16_ohm_m2": 30.8, "lowest_plasma_frequency_eV": 1.98, "highest_plasma_frequency_eV": 2.06, "resistivity_times_mean_free_path_along_best_axis_1e-16_ohm_m2": 29.8, "resistivity_times_mean_free_path_along_worst_axis_1e-16_ohm_m2": 32.8}, "structure": {"cell": {"a": 7.685, "c": 13.253}, "sites": [["Y", "4c", 0, 0, 0], ["Y", "16l", 0.1586, 0.6586, 0.1428], ["Pt", "8h", 0.3624, 0.8624, 0], ["As", "4a", 0, 0, 0.25]], "relaxed_in": "r²SCAN", "starting_structure": "a guess, made by putting other elements into a known structure and scaling its cell"}, "ground_state": {"method": "r²SCAN", "program": "dft", "energy_above_hull_meV_per_atom": 88, "magnetic_order": "none"}, "notes_on_the_results": {"notes": ["The plasma frequency is 2.06 eV in the ab plane and 1.98 along c, with a root mean square of 2.03. On their own k-mesh, these sums have 0.69 states per eV and atom at the Fermi level.", "The resistivity times λ is 29.8 × 10⁻¹⁶ Ω m² in the ab plane and 32.8 along c, with a harmonic mean of 30.8."]}, "run_times": {"this_property": ["r²SCAN single point with band energies, 13 runs (16 atoms, 5×5×5 k-mesh): from 7 s (bands at 27 k-points) to 90 s (bands at 852 k-points) on 16 vCPUs, summing to 7.4 min.", "BoltzTraP2, band interpolation and Boltzmann transport, 6 runs (16 atoms, 8 bands): from 2 s (148 irreducible k-points) to 56 s (2,555 irreducible k-points) on 4 vCPUs (AMD EPYC), summing to 74 s.", "Together these used 2.1 vCPU-hours."]}}